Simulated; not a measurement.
{"formula": "LiCm(CO3)2", "space_group": "C2/c", "property": "Bader charges", "method": {"name": "r²SCAN, with Bader's analysis of the density", "program": "our DFT code", "known_error": "In our tests on over 100 crystals, our DFT code's and VASP's mean charges of an element differed by 0.01 e in the median, and by about 0.3 e at most, in perchlorates, where our DFT code's match a calculation with all the electrons."}, "notes": ["A Bader charge is not an oxidation state: in a salt it's usually smaller, and in an alloy it also counts how the atoms share the space.", "Our own script averages the atoms' charges, and gives any maximum of the density on a bond between two like atoms of a non-metal or metalloid to those atoms.", "The values leave out spin–orbit coupling.", "The remaining notes are on the crystal's structure and ground state.", "Nearly all the compounds of Cm from which the hull is built are copies of like elements' compounds, so a missing competing phase is likelier than usual.", "The gap in r²SCAN is typically 20 to 30% too narrow, by our tests.", "With spin–orbit coupling a gap in r²SCAN is usually too narrow, so it needn't be nearer the real one than the gap without.", "r²SCAN can choose the wrong magnetic order, or give one to a crystal that really has none."], "caution": "The crystal's structure or ground state is in some doubt; see the notes after the results.", "structure": {"cell": {"a": 9.976, "b": 7.76, "c": 6.783, "beta": 124.57}, "sites": [["Li", "4e", 0, 0.2455, 0.25], ["Cm", "4e", 0, 0.8042, 0.25], ["C", "8f", 0.2304, 0.4459, 0.6292], ["O", "8f", 0.1201, 0.3326, 0.5598], ["O", "8f", 0.1204, 0.0814, 0.1924], ["O", "8f", 0.2017, 0.4092, 0.022]], "relaxed_in": "r²SCAN", "starting_structure": "a guess, made by putting other elements into another crystal's structure, with its cell estimated from like compounds, by learned potentials and a fit to DFT's volumes"}, "values": {"mean_charges_e": {"Li": 0.9, "Cm": 2.3, "C": 2.39, "O": -1.33}, "mean_basin_volumes_Å3": {"Li": 3.0, "Cm": 16.3, "C": 3.1, "O": 13.8}}, "ground_state": {"method": "r²SCAN", "program": "our DFT code", "energy_above_hull_meV_per_atom": 0, "magnetic_order": "ferromagnetic", "kind_of_order_is_decided_in_this_method": false}, "notes_on_the_results": {"notes": ["The remaining notes are on the crystal's structure and ground state.", "The magnetic order is undecided, since the lowest states are too close to rank with confidence.", "The gap depends on the order: in r²SCAN and on the same k-points, another state, with opposed spins and no net moment, has a gap that is 0.21 eV wider."]}, "run_times": {"this_property": ["Our DFT code, r²SCAN single point with Bader charges (20 atoms, 192 k-points, spin-polarised): 36 s on 16 vCPUs (Intel Xeon)."]}}